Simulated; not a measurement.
{"reaction": "Si(CH3)3(NHSi(CH3)3) + C6H5OH → Si(CH3)3(OC6H5) + Si(CH3)3(NH2)", "site": "C6H5OH stands for a phenolic hydroxyl. The surface is an oxidised carbon mask, or a resist.", "what": "Exchange. It breaks Si–N and H–O, and makes Si–O and H–N.", "about": "In area-selective deposition, unwanted growth often starts at a few sites or flaws of the surface that should stay bare. This is one first reaction at such a site, of a precursor, a fragment of one, an inhibitor, a co-reactant or a by-product. The second reactant is a small molecule that stands for one site of a surface, and its other groups only cap the bonds that would go on into the solid. It's free in the gas, so it lacks the solid's stiffness, crowding and neighbouring sites, and a cap that bends round and binds can set a value or a trend. Each molecule is taken as a monomer, though some dimerise, as many of Al's do. The entropies and rates are those of two free molecules, so they don't give a chance of sticking to a surface. The reaction was listed by rule, so the same pair may react faster in another way, and its molecules may never have been made. A complex may be held by a cap, and needn't be the lowest. Formulas show which atoms were joined at the start, and no multiple bonds.", "method": {"program": "PySCF 2.15.1, in Gaussian basis sets with density fitting. Elements beyond Kr have scalar-relativistic core potentials, and lighter ones no relativity.", "search": "The learned potential OrbMol-v2 searched each molecule's shapes, conformers and spins. It sought the path from random guesses with the bonds half made, and by drawing the free molecules together, and followed each saddle down on both sides. Isomers of one complex are taken to interconvert freely.", "structures": "The lowest few forms of each molecule and the lowest path's saddles were relaxed in ωB97X-D3(BJ), in def2-TZVP with def2-SVP on C and H. So were that path's intermediates, and the reactants' complex and the deepest one where the potential binds them by over 34 kJ/mol, in one whole spin. That functional also gave the harmonic vibrations (by finite differences), the dipoles, the Mayer bond orders and the Hirshfeld charges, whose free atoms are spherical, spin-restricted Hartree–Fock ones.", "energies": "Single points on those structures in def2-TZVPD, with no counterpoise correction. ωB97M-V is the main method, and each molecule has the spin that is lowest in it. Open shells are unrestricted, and so is a singlet saddle, pair's complex or molecule with a partly filled d shell, where ωB97X-D3(BJ) finds that lower. Those states were tested for stability only in that functional, from which the others start. The d⁰ molecules of Cr, Ru and Os were tested too, unless a doubt says otherwise, but are taken as open shells only where all four functionals prefer that by 8 kJ/mol or more, since exact exchange favours it. Other singlet molecules are restricted and untested. r²SCAN has no exact exchange, and usually puts barriers too low. Spin–orbit coupling is left out, but for the levels of free O, OH and halogen atoms, which are from separate first-order PBE0 runs in our DFT code.", "thermal_terms": "Ideal gases at 1 bar, of rigid rotors with unscaled harmonic vibrations, each in one conformer. The entropy of modes under about 100 cm⁻¹ is damped by Grimme's formula. All the methods share these terms.", "rates": "Transition-state theory from the free reactants over each saddle, with Eckart's tunnelling. That is in series with their meeting, as hard spheres 5 Å across, and with the products' parting, by detailed balance with such a meeting (or for a single product, with its falling apart at kT/h). They're forward rates, in the limit of high pressure, with any complex in a steady state. An error of 10 kJ/mol changes one eightfold at 300 °C. The shared entropies' error can be tenfold too, and isn't in the spread."}, "known_errors": ["Against measurements on small molecules, ωB97M-V missed three of our five marks. Its reaction enthalpies are off by 7 kJ/mol on average (8%) in 27 cases with no transition metal, which passed, and by 20 (24%) in 14 with one, which missed. Its 16 rates of abstraction are off threefold on average, which passed. Its 12 other rates are off twentyfold, and their changes between like cases by 106%, which missed. The worst are its only two of transition metals: Ti(NMe2)4 with NH3 is ten million times too slow, for no known reason, and Fe(CO)4 with H2, which changes spin, 20,000 times too fast. Its 20 activation energies are off by 7 kJ/mol (42%), which missed. In that order CCSD(T), which lacks that Ti case, is off by 6%, 16%, elevenfold, eightfold and 21%. Four more cases have no calculated rate. Nearly all the rates are of silanes and germanes, and none is of Mo, W, Ru, Rh or Ir, nor of an exchange between centres, a silylation, an addition to an oxo or a transfer of O.", "In 47 random cases with a rate, most of them small, a separate search from other random starts gave one over ten times higher in 1 (2%), by 300,000 times, and over ten times lower in 2.", "DFT refines only the potential's lowest saddle for a stage, unless that fails. ", "No site's model was checked against a measurement on a surface. So a small difference between two sites may be chance."], "molecules": {"Si(CH3)3(NHSi(CH3)3)": {"spin": "singlet", "reacting_bonds": ["Si–N 1.73 Å, order 1.08"], "charges_e": ["Si +0.42"], "dipole_D": 0.46, "symmetry_number": 2}, "C6H5OH": {"spin": "singlet", "reacting_bonds": ["H–O 0.96 Å, order 0.96"], "dipole_D": 1.35, "symmetry_number": 1}, "Si(CH3)3(OC6H5)": {"spin": "singlet", "reacting_bonds": ["Si–O 1.67 Å, order 1.07"], "charges_e": ["Si +0.44"], "dipole_D": 1.3, "symmetry_number": 1}, "Si(CH3)3(NH2)": {"spin": "singlet", "reacting_bonds": ["H–N 1.01 Å, order 0.95"], "dipole_D": 0.75, "symmetry_number": 1}}, "reaction_enthalpy_at_298_K_kJ_mol": {"ωB97M-V": -34.9, "PW6B95-D3(BJ)": -32.6, "PBE0-D3(BJ)": -29.8, "r²SCAN-D4": -34.9, "range": "5.1 kJ/mol, 15% of their mean size", "signs": "agree"}, "of_which_zero_point_kJ_mol": -1.4, "reaction_entropy_at_298_K_J_mol_K": 7.3, "ωB97M-V_reaction_free_energy_at_1_bar_kJ_mol": {"100 °C": -37.4, "200 °C": -37.9, "300 °C": -38.3, "400 °C": -38.7}, "paths": [{"whole_spin": "singlet", "tries": 208, "path": "The lowest found. A lower one may exist.", "stages": [{"saddle_between": "the reactants' complex and the products' complex, by descents on the potential, whose saddle is like this one", "imaginary_mode_cm-1": "126i", "enthalpy_over_the_free_reactants_at_298_K_kJ_mol": {"ωB97M-V": 77.0, "PW6B95-D3(BJ)": 77.4, "PBE0-D3(BJ)": 73.0, "r²SCAN-D4": 71.9, "range": "5.5 kJ/mol, 7% of their mean size", "signs": "agree"}, "of_which_zero_point_kJ_mol": 7.0, "entropy_at_298_K_J_mol_K": -199.5, "parting": ["Si–N 1.88 Å, order 0.77", "H–O 1.61 Å, order 0.15"], "forming": ["Si–O 2.32 Å, order 0.31", "H–N 1.06 Å, order 0.79"], "charge_on_the_first_reactants_atoms_e": 0.32, "structure_Å": "C 0.00 0.00 0.00; H 0.24 -0.19 1.05; H -1.07 0.22 -0.10; H 0.18 -0.92 -0.58; Si 1.03 1.34 -0.78; C 2.78 1.03 -1.35; H 3.31 0.31 -0.71; H 2.80 0.68 -2.39; H 3.36 1.97 -1.30; C 0.13 1.66 -2.42; H -0.92 1.93 -2.31; H 0.63 2.45 -3.02; H 0.17 0.74 -3.04; N 0.78 3.07 -0.07; H 0.99 3.75 -0.79; Si -0.71 3.55 0.85; C -0.80 2.52 2.38; H -1.56 2.93 3.06; H 0.17 2.50 2.90; H -1.07 1.48 2.16; C -0.43 5.35 1.25; H 0.48 5.48 1.87; H -0.32 5.96 0.35; H -1.28 5.75 1.82; C -2.19 3.35 -0.25; H -2.39 2.30 -0.48; H -3.08 3.76 0.27; H -2.09 3.91 -1.20; O 2.08 1.61 1.28; H 1.56 2.99 0.64; C 3.07 0.96 1.86; C 3.17 -0.45 1.82; H 2.41 -1.02 1.29; C 4.23 -1.11 2.45; H 4.28 -2.21 2.40; C 5.22 -0.41 3.14; H 6.04 -0.93 3.63; C 5.13 0.99 3.19; H 5.89 1.56 3.72; C 4.08 1.66 2.57; H 4.02 2.75 2.61"}], "lowest_complexes_found": [{"what": "the reactants' complex", "enthalpy_over_the_free_reactants_at_298_K_kJ_mol": {"ωB97M-V": -31.1, "PW6B95-D3(BJ)": -30.4, "PBE0-D3(BJ)": -35.1, "r²SCAN-D4": -33.1, "range": "4.7 kJ/mol, 14% of their mean size", "signs": "agree"}, "entropy_at_298_K_J_mol_K": -177.6, "parting": ["Si–N 1.75 Å, order 0.97", "H–O 0.98 Å, order 0.91"], "forming": ["Si–O 3.67 Å, order 0.03", "H–N 1.91 Å, order 0.10"], "charge_on_the_first_reactants_atoms_e": 0.08}]}], "rates": {"°C": [100, 200, 300, 400], "log10_rate_constant_cm3_per_molecule_and_s": {"ωB97M-V": [-27.7, -25.4, -23.9, -22.8], "PW6B95-D3(BJ)": [-27.8, -25.5, -23.9, -22.9], "PBE0-D3(BJ)": [-27.2, -25.0, -23.5, -22.5], "r²SCAN-D4": [-27.0, -24.9, -23.4, -22.4], "range": [0.8, 0.6, 0.5, 0.5]}, "ωB97M-V_log10_chance_per_collision": [-18.2, -15.9, -14.5, -13.4], "ωB97M-V_limited_at_300_°C_by": "a saddle", "ωB97M-V_tunnelling_factor_at_the_highest_saddle": [1.0, 1.0, 1.0, 1.0]}, "doubts": ["Some of these results are doubtful; see the notes after them."], "notes_on_the_results": {"doubts": ["On the potential the singlet saddle's descent towards the products stops in a strained form, about 73 kJ/mol over them. The way between the two wasn't sought, so the barrier may be higher."]}, "run_times": ["search over shapes, conformers and spins, with the learned potential OrbMol-v2, 2 runs (25 to 28 atoms): 60 to 100 s each on 16 vCPUs (AMD EPYC, Intel Xeon).", "ωB97X-D3(BJ) relaxations and vibrations, and single points in four functionals, in PySCF, 3 runs (16 to 28 atoms): 289 to 2,270 s each on 8 vCPUs (AMD EPYC, Intel Xeon).", "search over shapes, conformers and spins, with the learned potential OrbMol-v2, 2 runs (13 to 16 atoms): 22 to 37 s each on 4 vCPUs (AMD EPYC, Intel Xeon).", "ωB97X-D3(BJ) relaxations and vibrations, and single points in four functionals, in PySCF (13 atoms): 454 s on 4 vCPUs (Intel Xeon).", "search for a reaction's path, with the learned potential OrbMol-v2, 2 runs (41 atoms): 2,532 to 3,614 s each on 16 vCPUs (AMD EPYC).", "ωB97X-D3(BJ) saddle search and vibrations, and single points in four functionals, in PySCF (41 atoms): 11,311 s on 16 vCPUs (AMD EPYC).", "ωB97X-D3(BJ) relaxation of a complex, its vibrations, and single points in four functionals, in PySCF (41 atoms): 8,164 s on 16 vCPUs (AMD EPYC)."]}